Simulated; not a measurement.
{"material": "I-42d AgInSe₂(110) on Fm-3m Na₂Se(110)", "family": "junctions of semiconductors and insulators", "design": {"substrate": "Na2Se", "film": "AgInSe2", "fit": 1}, "method": "One abrupt interface between two stoichiometric slabs in vacuum, at 0 K, with the film strained to the substrate. Indices are on the axes of each space group's standard setting. Each crystal was relaxed beforehand in r²SCAN+rVV10 in VASP. The learned potential PET-MAD ranked its faces and endings, and with D3 chose the arrangement, and but for magnetic metals and some other magnets set the film's thinning and inner displacements and each slab's far face, which DFT holds as they are. r²SCAN+rVV10 in our DFT code (PAW, 480 eV, dipole correction) relaxed up to 6 Å on each side of the interface, and the same atoms of each slab alone, for up to three pairs of endings. The values are those of the pair with the highest work of separation less the cost of its two cuts, which is the potential's less what the bare slabs gain in DFT. Band edges are those of the unstrained bulk crystals in HSE06, plus any spin–orbit shift from r²SCAN in VASP, lined up by the atoms' potentials in each slab's middle, and followed to the interface along any field there.", "check_against_measurements": {"summary": "The valence offsets were compared with published measurements on 103 pairs, whatever face was measured, and the conduction offsets on 40, many of them derived from measured gaps. They were 0.91 and 0.93 eV off (root mean square). Half of the valence offsets were within 0.38 eV, but 19 missed by over 1 eV, and the worst by 3.9 eV. Sorted afterwards, those with a face that is said to be made neutral by a partly filled plane, or with a warning of a field, did no better than predicting no change, and those with a gap of over 6 eV were about 1.2 eV off. The work and the dipole are unchecked. About a fifth of the library was added after this comparison: most of its magnets, ordered alloys and semimetals, every crystal of over 24 atoms, and those with Pr, Nd or a noble gas.", "properties": {"valence offset": {"bar": "missed, with a mean error in a change of 0.92 eV, against a bar of 0.35 and 1.76 for predicting no change", "least_change_taken_as_resolved": "0.95 eV"}, "conduction offset": {"bar": "missed, with a mean error in a change of 0.70 eV, against a bar of 0.35 and 1.42 for predicting no change", "least_change_taken_as_resolved": "0.95 eV"}}}, "known_limit": "Our DFT code often warns that a k-mesh, which is shifted off Γ, lacks the crystal's symmetry. For 107 bulk crystals with that warning, the HSE06 gaps were within 0.1 eV of VASP's. Its effect on the slabs is untested.", "warnings": ["Nothing tests how far the two crystals would react in time, or whether this interface could be grown. Other faces, endings or oxygen contents can give very different values."], "substrate": {"formula": "Na2Se", "space_group": "Fm-3m", "lattice_lengths_A": [6.736, 6.736, 6.736], "face": "(110)", "cells_in_the_ending": 1, "outer_planes_before_relaxing": "Na₂Se, Na₂Se at 2.4 Å", "on_the_relaxed_bare_face": "each element's outermost atom lies at a depth of 0.0 Å for Se and 0.0 Å for Na", "hse06_gap_eV": 2.95, "r2scan_rvv10_gap_without_spin_orbit_coupling_eV": 2.66, "spin_orbit_coupling_included": true, "bare_ionisation_energy_eV": 5.27, "bare_electron_affinity_eV": 2.32}, "film": {"formula": "AgInSe2", "space_group": "I-42d", "lattice_lengths_A": [6.128, 6.128, 11.779], "face": "(110)", "cells_in_the_ending": 1, "outer_planes_before_relaxing": "AgInSe₂, AgInSe₂ at 2.2 Å", "on_the_relaxed_bare_face": "each element's outermost atom lies at a depth of 0.0 Å for Se, 1.1 Å for In and 1.3 Å for Ag", "note": "The lattice lengths are the unstrained crystal's, and the bare levels the strained film's.", "hse06_gap_eV": 0.88, "r2scan_rvv10_gap_without_spin_orbit_coupling_eV": 0.36, "spin_orbit_coupling_included": true, "bare_ionisation_energy_eV": 5.9, "bare_electron_affinity_eV": 5.02}, "fit": "2 cells of AgInSe₂(110) on 3 of Na₂Se(110), with [1-10] along [1-1-2], in 96.2 Å² and 160 atoms; the film is strained by −1.0% and −4.8% in the plane and +2.8% along its normal", "values": {"valence_offset_eV": 0.66, "conduction_offset_eV": -1.41, "work_of_separation_J_per_m2": 0.59, "shortest_distance_across_A": 2.63, "interface_dipole_eV": 1.29, "alignment": "straddling (type I), with the lower conduction edge in AgInSe₂ and the higher valence edge in AgInSe₂"}, "standard_errors": {}, "definitions": {"valence_offset_eV": "The film's valence edge less the substrate's.", "conduction_offset_eV": "The film's conduction edge less the substrate's.", "work_of_separation_J_per_m2": "The energy to part the interface into two relaxed slabs, with the film still strained.", "shortest_distance_across_A": "The shortest distance between an atom of the substrate and one of the film.", "interface_dipole_eV": "How far joining raises the film's levels against the substrate's, from where a common vacuum level puts them."}, "search": ["the learned potential PET-MAD, with D3's dispersion, relaxed 32 placings, and has a work of separation of 0.64 J/m² for this one", "Na₂Se ends, before relaxing and in one cell of its face, in Na₂Se, Na₂Se at 2.4 Å", "AgInSe₂ ends, before relaxing and in one cell of its face, in AgInSe₂, AgInSe₂ at 2.2 Å"], "other_endings": [], "bonding": "shortest distance across 2.63 Å (In–Se, the film's atom first); contacts within 1.17 times their covalent radii and 0.7 Å of both atoms' shortest: In–Se 2.1 per nm² at 2.63–2.66 Å, Se–Na 8.3 per nm² at 2.92–3.15 Å, In–Na 1.0 per nm² at 3.31 Å, Ag–Na 2.1 per nm² at 3.31–3.46 Å", "structure": {"cell_A": [[4.763, 6.736, 0.0], [-9.526, 6.736, 0.0], [0.0, 0.0, 56.0]], "symbols": "Na Na Se Na Na Se Na Na Se Na Na Se Na Na Se Na Na Se Na Na Se Na Na Se Na Na Se Na Na Se Na Na Se Na Na Se Na Na Se Na Na Se Na Na Se Na Na Se Na Na Se Na Na Se Na Na Se Na Na Se Na Na Se Na Na Se Na Na Se Na Na Se Se Ag In Se Se Ag In Se Se Ag In Se Se Ag In Se Se Ag In Se Se Ag In Se Se Ag In Se Se Ag In Se Se Ag In Se Se Ag In Se Se Ag In Se Se Ag In Se Se Ag In Se Se Ag In Se Se Ag In Se Se Ag In Se Se Ag In Se Se Ag In Se Se Ag In Se Se Ag In Se Se Ag In Se Se Ag In Se", "substrate_atoms": 72, "positions_from_the_learned_potential_A": [[-4.76, 11.64, 7.08], [-4.76, 8.56, 7.07], [-2.38, 10.1, 7.08], [-2.38, 8.43, 9.41], [-2.38, 11.77, 9.41], [-4.76, 6.74, 9.32], [-4.76, 11.79, 11.77], [-4.76, 8.42, 11.77], [-2.38, 10.1, 11.77], [-2.38, 8.42, 14.15], [-2.38, 11.79, 14.15], [-4.76, 6.74, 14.15], [-4.76, 11.79, 16.53], [-4.76, 8.42, 16.53], [-2.38, 10.1, 16.53], [-2.38, 8.42, 18.91], [-2.38, 11.79, 18.91], [-4.76, 6.74, 18.91], [-4.83, 11.75, 21.37], [-4.71, 8.44, 21.33], [-2.4, 10.24, 21.31], [-2.22, 8.49, 23.56], [-7.13, 5.09, 23.91], [-4.45, 6.59, 23.61], [0.0, 4.9, 7.08], [0.0, 1.82, 7.07], [-7.14, 10.1, 7.08], [-7.14, 8.43, 9.41], [2.38, 5.04, 9.41], [4.76, 6.74, 9.32], [0.0, 5.05, 11.77], [0.0, 1.68, 11.77], [2.38, 3.37, 11.77], [-7.14, 8.42, 14.15], [2.38, 5.05, 14.15], [0.0, 0.0, 14.15], [-0.0, 5.05, 16.53], [0.0, 1.68, 16.53], [2.38, 3.37, 16.53], [-7.14, 8.42, 18.91], [2.38, 5.05, 18.91], [0.0, 0.0, 18.91], [-0.0, 4.98, 21.13], [-0.03, 1.68, 21.42], [-7.14, 10.0, 21.47], [-7.04, 8.33, 24.01], [2.03, 5.12, 23.78], [4.66, 6.65, 23.82], [-4.76, 4.9, 7.08], [0.0, 8.56, 7.07], [-2.38, 3.36, 7.08], [-2.38, 1.7, 9.41], [-2.38, 5.04, 9.41], [-0.0, 6.74, 9.32], [-4.76, 5.05, 11.77], [-0.0, 8.42, 11.77], [-2.38, 3.37, 11.77], [2.38, 8.42, 14.15], [-2.38, 5.05, 14.15], [-0.0, 6.74, 14.15], [-4.76, 5.05, 16.53], [-0.0, 8.42, 16.53], [-2.38, 3.37, 16.53], [-2.38, 1.68, 18.91], [-2.38, 5.05, 18.91], [-0.0, 6.74, 18.91], [-4.7, 5.01, 21.26], [-0.03, 8.52, 21.08], [-2.38, 3.34, 21.26], [2.06, 8.44, 23.67], [-2.09, 4.99, 23.67], [-0.12, 6.8, 23.15], [-1.27, 3.29, 48.93], [-1.4, 1.08, 47.66], [-1.7, 11.06, 47.79], [1.02, 6.79, 48.37], [-4.69, 3.44, 46.15], [-4.4, 10.57, 46.49], [-7.15, 7.61, 46.16], [-4.72, 13.24, 46.01], [1.12, 6.69, 43.99], [-1.15, 10.79, 43.91], [3.58, 7.44, 43.93], [-1.27, 3.29, 43.98], [-4.79, 13.4, 41.76], [-7.06, 7.42, 41.73], [-4.72, 10.83, 41.73], [-0.03, 10.03, 41.69], [-1.22, 3.3, 39.53], [3.67, 7.42, 39.5], [-1.16, 10.83, 39.5], [1.17, 6.67, 39.46], [-0.03, 10.04, 37.31], [-4.67, 10.79, 37.27], [-7.11, 7.46, 37.27], [-4.79, 13.4, 37.24], [1.16, 6.66, 35.08], [-1.1, 10.79, 35.04], [3.61, 7.46, 35.04], [-1.21, 3.3, 35.01], [-4.79, 13.4, 32.85], [-7.06, 7.42, 32.81], [-4.72, 10.83, 32.82], [-0.03, 10.03, 32.78], [-1.28, 3.44, 30.52], [3.52, 7.59, 30.74], [-1.11, 10.84, 30.6], [1.05, 6.74, 30.52], [-4.58, 3.4, 28.43], [-4.45, 10.67, 28.15], [-7.27, 7.45, 28.79], [-4.89, 13.29, 28.57], [1.41, 6.79, 26.25], [0.95, 4.33, 26.95], [-0.81, 0.69, 26.24], [-0.96, 3.21, 25.68], [-3.65, 10.03, 48.93], [-3.78, 7.82, 47.66], [0.68, 4.32, 47.79], [-6.13, 6.79, 48.37], [-7.08, 10.18, 46.15], [-2.02, 3.84, 46.49], [-0.01, 7.61, 46.16], [-2.34, 6.5, 46.01], [-6.02, 6.69, 43.99], [1.23, 4.06, 43.91], [-3.56, 7.44, 43.93], [-3.65, 10.02, 43.98], [-2.41, 6.67, 41.76], [0.09, 7.42, 41.73], [-2.34, 4.09, 41.73], [-7.17, 10.03, 41.69], [-3.6, 10.03, 39.53], [-3.48, 7.42, 39.5], [1.23, 4.09, 39.5], [-5.98, 6.67, 39.46], [-7.17, 10.04, 37.31], [-2.29, 4.06, 37.27], [0.04, 7.46, 37.27], [-2.41, 6.66, 37.24], [-5.98, 6.66, 35.08], [1.28, 4.06, 35.04], [-3.54, 7.46, 35.04], [-3.6, 10.04, 35.01], [-2.41, 6.67, 32.85], [0.09, 7.42, 32.81], [-2.34, 4.09, 32.82], [-7.17, 10.03, 32.78], [-3.55, 10.02, 30.59], [-3.21, 7.4, 30.4], [1.19, 4.19, 30.66], [-5.77, 6.68, 30.7], [-7.0, 10.01, 28.65], [-1.93, 4.01, 27.96], [0.03, 7.55, 28.28], [-2.42, 6.64, 28.03], [-6.47, 6.66, 26.48], [-1.83, 10.68, 26.98], [-4.05, 7.41, 26.1], [-3.9, 9.95, 25.67]], "relaxed_positions_A": [[-4.76, 11.64, 7.08], [-4.76, 8.56, 7.07], [-2.38, 10.1, 7.08], [-2.38, 8.43, 9.41], [-2.38, 11.77, 9.41], [-4.76, 6.74, 9.32], [-4.76, 11.79, 11.77], [-4.76, 8.42, 11.77], [-2.38, 10.1, 11.77], [-2.38, 8.42, 14.15], [-2.38, 11.79, 14.15], [-4.76, 6.74, 14.15], [-4.76, 11.79, 16.53], [-4.76, 8.42, 16.53], [-2.38, 10.1, 16.53], [-2.38, 8.42, 18.91], [-2.38, 11.79, 18.91], [-4.76, 6.74, 18.91], [-4.83, 11.75, 21.37], [-4.71, 8.44, 21.32], [-2.39, 10.24, 21.32], [-2.22, 8.49, 23.57], [-7.13, 5.08, 23.91], [-4.46, 6.6, 23.61], [0.0, 4.9, 7.08], [0.0, 1.82, 7.07], [-7.14, 10.1, 7.08], [-7.14, 8.43, 9.41], [2.38, 5.04, 9.41], [4.76, 6.74, 9.32], [0.0, 5.05, 11.77], [0.0, 1.68, 11.77], [2.38, 3.37, 11.77], [-7.14, 8.42, 14.15], [2.38, 5.05, 14.15], [0.0, 0.0, 14.15], [0.0, 5.05, 16.53], [0.0, 1.68, 16.53], [2.38, 3.37, 16.53], [-7.14, 8.42, 18.91], [2.38, 5.05, 18.91], [0.0, 0.0, 18.91], [0.0, 4.98, 21.14], [-0.03, 1.67, 21.42], [-7.14, 10.0, 21.48], [-7.05, 8.34, 24.02], [2.05, 5.11, 23.79], [4.67, 6.65, 23.84], [-4.76, 4.9, 7.08], [0.0, 8.56, 7.07], [-2.38, 3.36, 7.08], [-2.38, 1.7, 9.41], [-2.38, 5.04, 9.41], [-0.0, 6.74, 9.32], [-4.76, 5.05, 11.77], [0.0, 8.42, 11.77], [-2.38, 3.37, 11.77], [2.38, 8.42, 14.15], [-2.38, 5.05, 14.15], [0.0, 6.74, 14.15], [-4.76, 5.05, 16.53], [0.0, 8.42, 16.53], [-2.38, 3.37, 16.53], [-2.38, 1.68, 18.91], [-2.38, 5.05, 18.91], [0.0, 6.74, 18.91], [-4.69, 5.01, 21.26], [-0.02, 8.52, 21.09], [-2.37, 3.33, 21.27], [2.07, 8.44, 23.68], [-2.09, 4.98, 23.68], [-0.11, 6.8, 23.18], [-1.28, 3.3, 48.95], [-1.4, 1.09, 47.68], [-1.71, 11.07, 47.81], [1.01, 6.8, 48.4], [-4.7, 3.45, 46.18], [-4.4, 10.58, 46.52], [-7.15, 7.62, 46.18], [-4.73, 13.24, 46.04], [1.12, 6.7, 44.02], [-1.16, 10.8, 43.93], [3.58, 7.45, 43.96], [-1.27, 3.3, 44.0], [-4.79, 13.41, 41.79], [-7.06, 7.43, 41.75], [-4.73, 10.84, 41.75], [-0.03, 10.04, 41.72], [-1.22, 3.31, 39.56], [3.66, 7.43, 39.53], [-1.16, 10.84, 39.53], [1.16, 6.68, 39.49], [-0.03, 10.05, 37.33], [-4.68, 10.8, 37.3], [-7.11, 7.47, 37.3], [-4.79, 13.41, 37.26], [1.16, 6.67, 35.1], [-1.1, 10.8, 35.07], [3.6, 7.47, 35.07], [-1.22, 3.31, 35.04], [-4.79, 13.41, 32.88], [-7.06, 7.43, 32.84], [-4.73, 10.84, 32.84], [-0.03, 10.04, 32.81], [-1.27, 3.44, 30.55], [3.5, 7.59, 30.76], [-1.1, 10.85, 30.61], [1.04, 6.75, 30.54], [-4.6, 3.39, 28.44], [-4.43, 10.67, 28.17], [-7.27, 7.46, 28.8], [-4.89, 13.28, 28.6], [1.41, 6.76, 26.27], [0.92, 4.31, 26.96], [-0.81, 0.68, 26.26], [-0.98, 3.2, 25.71], [-3.66, 10.04, 48.95], [-3.78, 7.83, 47.68], [0.68, 4.33, 47.81], [-6.13, 6.8, 48.4], [-7.08, 10.19, 46.18], [-2.02, 3.85, 46.52], [-0.01, 7.62, 46.18], [-2.34, 6.51, 46.04], [-6.02, 6.7, 44.02], [1.23, 4.07, 43.93], [-3.57, 7.45, 43.96], [-3.66, 10.03, 44.0], [-2.41, 6.68, 41.79], [0.09, 7.43, 41.75], [-2.35, 4.1, 41.75], [-7.18, 10.04, 41.72], [-3.61, 10.04, 39.56], [-3.48, 7.43, 39.53], [1.22, 4.1, 39.53], [-5.98, 6.68, 39.49], [-7.17, 10.05, 37.33], [-2.3, 4.06, 37.3], [0.03, 7.47, 37.3], [-2.41, 6.67, 37.26], [-5.99, 6.67, 35.1], [1.28, 4.07, 35.07], [-3.54, 7.47, 35.07], [-3.6, 10.05, 35.04], [-2.41, 6.68, 32.88], [0.09, 7.43, 32.84], [-2.35, 4.1, 32.84], [-7.18, 10.04, 32.81], [-3.55, 10.04, 30.62], [-3.22, 7.41, 30.41], [1.19, 4.2, 30.68], [-5.77, 6.68, 30.73], [-7.0, 10.03, 28.66], [-1.94, 3.98, 27.98], [0.02, 7.54, 28.28], [-2.43, 6.62, 28.04], [-6.47, 6.67, 26.5], [-1.84, 10.72, 26.99], [-4.05, 7.42, 26.1], [-3.9, 9.95, 25.69]], "largest_force_eV_per_A": 0.019}, "run_times": ["structure search with the learned potential PET-MAD and D3 (160 atoms): 499 s on 16 vCPUs (AMD EPYC).", "r²SCAN+rVV10 potentials and edges of a bulk crystal in our DFT code, 2 runs (3 to 8 atoms): 4 to 7 s each on 16 vCPUs (AMD EPYC).", "HSE06 band edges of a bulk crystal in our DFT code, 2 runs (3 to 8 atoms): 5 to 14 s each on 16 vCPUs (AMD EPYC).", "r²SCAN+rVV10 relaxation of a slab in our DFT code, 3 runs (72 to 160 atoms): 52 to 318 s each on 16 vCPUs (AMD EPYC).", "r²SCAN+rVV10 single point of a slab in our DFT code, 3 runs (72 to 160 atoms): 53 to 315 s each on 16 vCPUs (AMD EPYC, Intel Xeon)."]}